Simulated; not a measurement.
{"material": "Pm-3m Ni₃Si(110) on P-62m SrP(10-10)", "family": "metals on semiconductors and insulators", "design": {"substrate": "SrP", "film": "Ni3Si", "fit": 1}, "method": "One abrupt interface between two stoichiometric slabs in vacuum, at 0 K, with the film strained to the substrate. Each crystal was relaxed beforehand in r²SCAN+rVV10 in VASP. The learned potential PET-MAD ranked its faces and endings, and with D3 chose the arrangement, and but for a ferromagnet set the film's thinning and inner displacements and each slab's far face, which DFT holds as they are. r²SCAN+rVV10 in our DFT code (PAW, 480 eV, dipole correction) relaxed up to 6 Å on each side of the interface, and the same atoms of each slab alone, for up to three pairs of endings. The values are those of the pair with the highest work of separation less what its two cuts cost in the potential. Band edges are those of the unstrained bulk crystals in HSE06, plus any spin–orbit shift from r²SCAN in VASP, lined up by the atoms' potentials in each slab's middle, and followed to the interface along any field there.", "check_against_measurements": {"summary": "The barriers were compared with published measurements on 249 pairs, whatever face was measured and with a pair's two barriers related by its measured gap, and were 0.45 eV off for electrons and 0.53 for holes (root mean square), with the largest misses on wide gaps. Their differences between two substrates under one metal beat predicting none, though for electrons only narrowly without the gaps of over 5 eV, but those between two metals on one substrate didn't: they were 0.44 eV off against 0.38, though 70% of those measured at 0.2 eV or more had the right sign. The works were compared with those of 62 pairs, mostly from liquid drops on ceramics or glass and then raised by 28% (the median by which the solid metals' calculated surface energies exceed their liquids' measured surface tensions), and were 0.76 J/m² too high on average, most of all on nitrides, SiC and diamond, and their differences were worse than predicting none (1.04 against 0.54 J/m²). The dipole is unchecked. Where two metals' barriers were calculated to differ by 0.65 eV or more, the measured difference was typically a third of that, so a ranking of metals is the calculation's, and may not hold in real contacts. The 25 electron barriers that were calculated at 0.6 eV or less, with 1.5 eV or more for holes, were 0.5 eV too low on average. About a fifth of the library was added after this comparison: most of its magnets, ordered alloys and semimetals, every crystal of over 24 atoms, and those with Pr, Nd or a noble gas. Eleven electron barriers with those metals, seven of them Cr's, were then 0.77 eV off, or 0.43 without Cr on BN, which was 2.2 eV too low. Three more were stopped unfinished.", "properties": {"electron barrier": {"bar": "missed, with an error in a change of substrate of 0.63 eV, against a bar of 0.40 and 1.31 for predicting no change", "least_change_taken_as_resolved": "0.65 eV"}, "hole barrier": {"bar": "missed, with an error in a change of substrate of 0.80 eV, against a bar of 0.40 and 1.71 for predicting no change", "least_change_taken_as_resolved": "0.8 eV"}}, "failed": {"a barrier's change between two metals on one substrate": "an error of 0.44 eV, against a bar of 0.40 and 0.38 for predicting no change", "work of separation": "an error in a change of 1.04 J/m², against a bar of 0.45 and 0.54 for predicting no change"}}, "warnings": ["Nothing tests whether the two crystals would react, or whether this interface could be grown. Other faces, endings or oxygen contents can give very different values."], "caution": "Some of these results are doubtful; see the notes after them.", "substrate": {"formula": "SrP", "space_group": "P-62m", "lattice_lengths_A": [8.055, 8.055, 6.027], "face": "(10-10)", "cells_in_the_ending": 1, "outer_planes_before_relaxing": "SrP₂, Sr at 0.4 Å, Sr₂P₂ at 2.5 Å", "hse06_gap_eV": 1.14, "spin_orbit_coupling_included": true, "bare_ionisation_energy_eV": 3.23, "bare_electron_affinity_eV": 2.1}, "film": {"formula": "Ni3Si", "space_group": "Pm-3m", "lattice_lengths_A": [3.458, 3.458, 3.458], "face": "(110)", "cells_in_the_ending": 1, "outer_planes_before_relaxing": "Ni₂, NiSi at 1.2 Å, Ni₂ at 2.4 Å", "bare_work_function_eV": 4.66}, "fit": "3 cells of Ni₃Si(110) on 1 of SrP(10-10), with [1-11] along [0001], in 48.5 Å² and 108 atoms; the film is strained by +0.6% and −4.9% in the plane and +2.4% along its normal", "values": {"electron_barrier_eV": 0.74, "hole_barrier_eV": 0.39, "work_of_separation_J_per_m2": 2.82, "shortest_distance_across_A": 2.21, "interface_dipole_eV": 1.82}, "standard_errors": {}, "definitions": {"electron_barrier_eV": "The substrate's conduction edge less the Fermi level.", "hole_barrier_eV": "The Fermi level less the substrate's valence edge.", "work_of_separation_J_per_m2": "The energy to part the interface into two relaxed slabs, with the film still strained.", "shortest_distance_across_A": "The shortest distance between an atom of the substrate and one of the film.", "interface_dipole_eV": "How far joining raises the film's levels against the substrate's, from where a common vacuum level puts them."}, "search": ["the learned potential PET-MAD, with D3's dispersion, relaxed 32 placings of 3 pairs of endings, and has a work of separation of 2.81 J/m² for this one", "SrP ends, before relaxing and in one cell of its face, in SrP₂, Sr at 0.4 Å, Sr₂P₂ at 2.5 Å", "Ni₃Si ends, before relaxing and in one cell of its face, in Ni₂, NiSi at 1.2 Å, Ni₂ at 2.4 Å"], "other_endings": ["in the same DFT with Ni₃Si ending in Ni, NiSi at 1.2 Å, Ni₂ at 2.4 Å, which ranks 0.55 J/m² behind: electron barrier 0.65 eV, hole barrier 0.48 eV, dipole +1.37 eV and work of separation 2.53 J/m²", "in the same DFT with Ni₃Si ending in NiSi, Ni₂ at 1.2 Å, NiSi at 2.4 Å, which ranks 0.77 J/m² behind: electron barrier 0.32 eV, hole barrier 0.82 eV, dipole +2.21 eV and work of separation 2.05 J/m²"], "bonding": "shortest distance across 2.21 Å (Ni–P, the film's atom first); contacts within 1.17 times their covalent radii and 0.7 Å of both atoms' shortest: Ni–P 12.4 per nm² at 2.21–2.27 Å, Ni–Sr 16.5 per nm² at 2.82–3.27 Å, Si–Sr 2.1 per nm² at 3.45 Å", "structure": {"cell_A": [[6.027, 0.0, 0.0], [0.0, 8.055, 0.0], [0.0, 0.0, 51.84]], "symbols": "Sr P P Sr Sr Sr P P Sr P P Sr Sr P P Sr Sr Sr P P Sr P P Sr Sr P P Sr Sr Sr P P Sr P P Sr Sr P P Sr Sr Sr P P Sr P P Sr Ni Si Ni Ni Ni Si Ni Ni Ni Si Ni Ni Ni Si Ni Ni Ni Si Ni Ni Ni Si Ni Ni Ni Si Ni Ni Ni Si Ni Ni Ni Si Ni Ni Ni Si Ni Ni Ni Si Ni Ni Ni Si Ni Ni Ni Si Ni Ni Ni Si Ni Ni Ni Si Ni Ni", "substrate_atoms": 48, "positions_from_the_learned_potential_A": [[3.01, 5.83, 6.56], [4.91, 8.03, 6.75], [1.12, 8.03, 6.75], [0.0, 2.64, 6.85], [6.02, 6.46, 9.03], [3.01, 1.12, 8.95], [4.15, 4.02, 8.88], [1.88, 4.03, 8.88], [0.0, 2.8, 11.09], [4.87, 0.0, 11.3], [1.15, 0.0, 11.3], [3.01, 5.48, 11.48], [3.01, 1.45, 13.43], [4.87, 4.03, 13.62], [1.15, 4.03, 13.62], [0.0, 6.83, 13.82], [0.0, 2.45, 15.95], [3.01, 5.15, 15.95], [4.14, 8.05, 15.95], [1.89, 8.05, 15.95], [0.0, 6.83, 18.07], [4.87, 4.03, 18.27], [1.15, 4.03, 18.27], [3.01, 1.45, 18.46], [3.01, 5.48, 20.41], [4.87, 8.05, 20.6], [1.15, 8.05, 20.6], [0.0, 2.8, 20.8], [0.0, 6.48, 22.92], [3.01, 1.12, 22.92], [4.14, 4.03, 22.92], [1.89, 4.03, 22.92], [0.0, 2.8, 25.05], [4.87, 0.0, 25.25], [1.15, 0.0, 25.25], [3.01, 5.48, 25.44], [3.01, 1.45, 27.38], [4.87, 4.03, 27.57], [1.15, 4.03, 27.57], [0.0, 6.81, 27.71], [6.0, 2.51, 30.0], [3.04, 5.21, 29.9], [4.17, 8.04, 29.78], [1.88, 8.03, 29.73], [0.07, 6.86, 31.99], [4.53, 4.13, 32.73], [1.4, 4.05, 32.13], [2.93, 1.33, 32.16], [4.46, 4.15, 45.28], [0.44, 2.8, 45.14], [2.45, 3.47, 44.07], [0.44, 4.82, 44.07], [0.44, 2.8, 42.77], [4.46, 4.14, 42.81], [0.44, 4.82, 41.55], [2.45, 3.47, 41.55], [4.46, 4.14, 40.31], [0.44, 2.8, 40.31], [2.45, 3.47, 39.06], [0.44, 4.81, 39.06], [0.43, 2.79, 37.8], [4.46, 4.15, 37.84], [0.46, 4.85, 36.58], [2.44, 3.45, 36.58], [4.46, 4.16, 35.54], [0.54, 2.77, 35.43], [2.65, 3.78, 33.96], [0.31, 4.53, 34.01], [0.44, 6.83, 45.28], [2.45, 5.49, 45.14], [4.46, 6.15, 44.07], [2.45, 7.51, 44.07], [2.45, 5.49, 42.77], [0.44, 6.83, 42.81], [2.45, 7.5, 41.55], [4.46, 6.16, 41.55], [0.44, 6.83, 40.31], [2.45, 5.49, 40.31], [4.46, 6.15, 39.06], [2.45, 7.49, 39.07], [2.47, 5.49, 37.81], [0.44, 6.83, 37.82], [2.44, 7.55, 36.6], [4.46, 6.26, 36.55], [0.36, 6.78, 35.19], [2.37, 5.5, 35.42], [4.26, 5.95, 34.07], [2.42, 7.41, 34.2], [2.45, 1.46, 45.28], [4.46, 0.12, 45.14], [0.44, 0.78, 44.07], [4.46, 2.14, 44.07], [4.46, 0.12, 42.77], [2.45, 1.46, 42.81], [4.46, 2.13, 41.55], [0.45, 0.79, 41.55], [2.45, 1.46, 40.31], [4.46, 0.12, 40.31], [0.45, 0.79, 39.07], [4.46, 2.14, 39.07], [4.46, 0.12, 37.87], [2.45, 1.46, 37.82], [4.45, 2.05, 36.57], [0.42, 0.73, 36.56], [2.52, 1.51, 35.21], [4.47, 0.12, 35.01], [0.49, 0.85, 34.13], [4.7, 2.34, 34.11]], "relaxed_positions_A": [[3.01, 5.83, 6.56], [4.91, 8.03, 6.75], [1.12, 8.03, 6.75], [0.0, 2.64, 6.85], [6.02, 6.46, 9.03], [3.01, 1.12, 8.95], [4.15, 4.02, 8.88], [1.88, 4.03, 8.88], [0.0, 2.8, 11.09], [4.87, 0.0, 11.3], [1.15, 0.0, 11.3], [3.01, 5.48, 11.48], [3.01, 1.45, 13.43], [4.87, 4.03, 13.62], [1.15, 4.03, 13.62], [0.0, 6.83, 13.82], [0.0, 2.45, 15.95], [3.01, 5.15, 15.95], [4.14, 8.05, 15.95], [1.89, 8.05, 15.95], [0.0, 6.83, 18.07], [4.87, 4.03, 18.27], [1.15, 4.03, 18.27], [3.01, 1.45, 18.46], [3.01, 5.48, 20.41], [4.87, 8.05, 20.6], [1.15, 8.05, 20.6], [0.0, 2.8, 20.8], [0.0, 6.48, 22.92], [3.01, 1.12, 22.92], [4.14, 4.03, 22.92], [1.89, 4.03, 22.92], [0.0, 2.8, 25.05], [4.87, 0.0, 25.25], [1.15, 0.0, 25.25], [3.01, 5.48, 25.44], [3.01, 1.45, 27.38], [4.87, 4.03, 27.57], [1.15, 4.03, 27.57], [-0.0, 6.82, 27.72], [5.99, 2.49, 29.99], [3.03, 5.21, 29.88], [4.15, 8.05, 29.79], [1.89, 8.03, 29.74], [0.08, 6.84, 31.99], [4.48, 4.13, 32.7], [1.42, 4.05, 32.17], [2.91, 1.35, 32.15], [4.46, 4.15, 45.32], [0.44, 2.8, 45.18], [2.45, 3.47, 44.11], [0.44, 4.82, 44.11], [0.44, 2.8, 42.81], [4.46, 4.15, 42.84], [0.44, 4.82, 41.58], [2.45, 3.47, 41.59], [4.46, 4.15, 40.34], [0.44, 2.8, 40.34], [2.45, 3.48, 39.09], [0.45, 4.81, 39.09], [0.42, 2.79, 37.82], [4.46, 4.15, 37.86], [0.46, 4.86, 36.59], [2.44, 3.44, 36.59], [4.46, 4.16, 35.57], [0.53, 2.76, 35.47], [2.65, 3.81, 33.99], [0.26, 4.46, 34.0], [0.44, 6.83, 45.32], [2.45, 5.49, 45.18], [4.46, 6.15, 44.11], [2.45, 7.51, 44.11], [2.45, 5.49, 42.81], [0.44, 6.83, 42.84], [2.45, 7.5, 41.58], [4.46, 6.16, 41.59], [0.44, 6.83, 40.34], [2.45, 5.49, 40.34], [4.46, 6.14, 39.09], [2.45, 7.49, 39.1], [2.48, 5.5, 37.82], [0.44, 6.83, 37.85], [2.44, 7.57, 36.61], [4.47, 6.29, 36.56], [0.37, 6.77, 35.16], [2.38, 5.51, 35.46], [4.27, 5.93, 34.07], [2.44, 7.38, 34.18], [2.45, 1.46, 45.32], [4.46, 0.12, 45.18], [0.44, 0.78, 44.11], [4.46, 2.14, 44.11], [4.46, 0.12, 42.81], [2.45, 1.46, 42.84], [4.46, 2.13, 41.58], [0.44, 0.79, 41.59], [2.45, 1.46, 40.34], [4.46, 0.12, 40.34], [0.45, 0.79, 39.09], [4.46, 2.15, 39.1], [4.45, 0.12, 37.91], [2.45, 1.46, 37.85], [4.45, 2.03, 36.58], [0.41, 0.71, 36.57], [2.52, 1.5, 35.21], [4.48, 0.12, 34.98], [0.49, 0.89, 34.12], [4.68, 2.36, 34.11]], "largest_force_eV_per_A": 0.015}, "notes_on_the_results": {"known_limit": "The crystals have begun to react or mix, which the values include, where atoms have lost at least half of their shortest bonds to their own crystal and are bonded to the other: 2 P of SrP (from P to Ni). Against measurements of liquid metals on crystals with a gap, this method's works of separation did worse than predicting no change. They are those of ideal, clean faces, and can be many times the measured ones, above all on diamond, SiC and nitrides. Where a line on other endings gives only their values, their warnings weren't printed. Such an ending may have a field, charge in its bands, next to no gap or rearranged atoms, as about half of those in a test of junctions did.", "warnings": ["The slab of SrP carries a field, by which its levels are put 0.28 eV higher at the interface than in its middle. The values are less sure for that.", "Alone, the slab of SrP has states deep in its gap, as a face that isn't fully reconstructed does. Its bare levels, the dipole and the work may therefore be far from a real surface's."]}, "run_times": ["structure search with the learned potential PET-MAD and D3 (108 atoms): 229 s on 16 vCPUs (Intel Xeon).", "r²SCAN+rVV10 potentials and edges of a bulk crystal in our DFT code (12 atoms): 7 s on 16 vCPUs (AMD EPYC).", "HSE06 band edges of a bulk crystal in our DFT code (12 atoms): 15 s on 16 vCPUs (AMD EPYC).", "r²SCAN+rVV10 relaxation of a slab in our DFT code, 7 runs (48 to 108 atoms): 42 to 388 s each on 16 vCPUs (AMD EPYC, Intel Xeon).", "r²SCAN+rVV10 single point of a slab in our DFT code, 7 runs (48 to 108 atoms): 59 to 313 s each on 16 vCPUs (AMD EPYC, Intel Xeon)."]}